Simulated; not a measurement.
{"material": "amorphous Si₇₉Al₂₁ oxide", "family": "silicate, aluminate and oxynitride glasses", "design": {"Al": 21, "Mg": 0, "Sr": 0, "La": 0, "Y": 0, "Sc": 0, "Ta": 0, "Ti": 0, "nitrogen": 0}, "nominal_atomic_percent": {"Si": 27.29, "Al": 7.25, "O": 65.46}, "method": "One small cell of this glass, which a learned potential quenched from the melt. r²SCAN in the DFT code relaxed the atoms without spin, in a cell whose volume the potential had set, and HSE06 was run on the result. A gap lies between a cell's highest filled and lowest empty levels at Γ, so tail and defect states count. The formation energy is from the elements' crystals and O₂ and N₂ molecules, with no correction. The quench is many orders of magnitude faster than any real melt's, and the glass has no hydrogen or pores, so a deposited film may be denser or lighter. This composition may crystallise or unmix when it is really melted.", "check_against_measurements": "None of these values has been checked against measurements.", "atoms_in_the_cell": {"Al": 6, "O": 53, "Si": 22}, "shows_crystalline_order": false, "formation_energy_ev_per_atom": -2.901, "r2scan_gap_ev": 4.57, "hse06_gap_ev": 5.655, "relaxation": {"converged": true, "steps": 6, "energy_change_ev": -0.103, "largest_force_left_ev_per_angstrom": 0.02}, "structure_from_the_learned_potential": {"cubic_cell_side_angstrom": 10.588, "positions_angstrom": {"Al": [[6.014, 5.152, 3.339], [10.553, 5.271, 7.868], [6.237, 3.707, 6.775], [4.892, 8.327, 3.846], [4.505, 3.658, 0.657], [5.126, 0.499, 4.23]], "O": [[9.768, 9.075, 7.283], [10.261, 4.639, 3.991], [6.619, 1.31, 4.352], [4.492, 9.598, 5.182], [7.208, 2.302, 6.653], [3.509, 4.411, 9.968], [1.621, 2.324, 2.804], [5.547, 6.809, 3.696], [7.011, 8.167, 1.273], [0.248, 0.753, 8.071], [5.048, 2.069, 0.286], [3.295, 8.45, 2.773], [2.743, 0.429, 6.879], [9.039, 2.567, 4.764], [1.902, 7.143, 4.69], [10.339, 2.459, 0.765], [8.57, 3.917, 9.964], [7.129, 9.311, 7.004], [6.563, 8.311, 9.29], [2.01, 9.74, 4.719], [10.196, 4.125, 6.642], [3.609, 5.904, 6.157], [5.715, 4.531, 5.073], [8.894, 8.354, 4.98], [4.356, 10.102, 0.808], [5.842, 9.674, 3.146], [5.806, 0.147, 9.161], [9.238, 6.873, 2.896], [2.255, 2.617, 0.406], [6.898, 4.722, 7.982], [0.653, 4.323, 9.615], [2.247, 8.574, 0.425], [6.828, 0.225, 1.029], [5.063, 4.414, 2.059], [1.099, 2.556, 5.203], [2.353, 0.094, 9.412], [0.078, 9.385, 9.812], [2.839, 8.338, 6.809], [8.39, 10.401, 9.022], [2.162, 2.561, 8.367], [1.227, 6.283, 7.27], [8.678, 0.27, 5.651], [4.697, 7.486, 0.492], [1.179, 0.282, 1.175], [7.705, 4.81, 3.045], [4.482, 3.482, 6.876], [0.406, 8.661, 3.073], [9.924, 4.946, 1.406], [3.125, 3.931, 4.481], [9.165, 5.985, 8.626], [3.622, 1.383, 4.216], [8.556, 9.541, 2.711], [6.923, 5.989, 10.28]], "Si": [[6.959, 9.717, 8.596], [3.023, 9.718, 5.988], [9.912, 10.072, 8.554], [1.16, 1.881, 1.353], [1.825, 8.463, 3.762], [9.22, 5.264, 2.878], [5.478, 0.549, 0.137], [8.577, 9.366, 6.201], [3.709, 8.636, 1.062], [7.099, 9.588, 2.038], [1.872, 0.982, 8.135], [7.853, 1.639, 5.351], [10.313, 3.487, 5.178], [2.2, 3.549, 9.648], [6.293, 7.433, 0.026], [9.418, 8.355, 3.431], [2.323, 6.868, 6.279], [4.132, 4.458, 5.641], [9.967, 3.933, 0.171], [1.447, 9.883, 10.499], [2.411, 2.481, 4.212], [7.856, 5.195, 9.16]]}}, "structure_relaxed_by_dft": {"cubic_cell_side_angstrom": 10.588, "positions_angstrom": {"Al": [[5.999, 5.125, 3.328], [10.508, 5.287, 7.813], [6.228, 3.696, 6.813], [4.897, 8.315, 3.853], [4.467, 3.652, 0.649], [5.106, 0.505, 4.24]], "O": [[9.792, 9.079, 7.3], [10.241, 4.647, 4.009], [6.599, 1.294, 4.391], [4.473, 9.587, 5.182], [7.226, 2.312, 6.679], [3.521, 4.418, 9.929], [1.653, 2.373, 2.778], [5.531, 6.801, 3.655], [7.012, 8.154, 1.312], [0.257, 0.756, 8.064], [5.046, 2.062, 0.277], [3.291, 8.467, 2.756], [2.737, 0.423, 6.876], [8.995, 2.576, 4.728], [1.923, 7.142, 4.664], [10.371, 2.462, 0.759], [8.584, 3.921, 9.958], [7.161, 9.306, 7.029], [6.592, 8.33, 9.335], [1.965, 9.736, 4.721], [10.14, 4.09, 6.644], [3.634, 5.904, 6.14], [5.709, 4.503, 5.063], [8.932, 8.36, 5.005], [4.386, 10.086, 0.775], [5.817, 9.678, 3.139], [5.84, 0.169, 9.149], [9.186, 6.87, 2.919], [2.299, 2.618, 0.387], [6.858, 4.732, 8.027], [0.66, 4.32, 9.622], [2.268, 8.579, 0.393], [6.845, 0.225, 1.028], [5.022, 4.405, 2.049], [1.069, 2.545, 5.178], [2.36, 0.129, 9.412], [0.101, 9.408, 9.823], [2.81, 8.331, 6.8], [8.414, 10.4, 9.037], [2.151, 2.577, 8.349], [1.213, 6.256, 7.207], [8.691, 0.284, 5.68], [4.708, 7.468, 0.508], [1.224, 0.294, 1.183], [7.691, 4.785, 3.019], [4.48, 3.488, 6.898], [0.392, 8.642, 3.054], [9.92, 4.94, 1.419], [3.124, 3.917, 4.508], [9.147, 6.006, 8.606], [3.597, 1.377, 4.226], [8.54, 9.545, 2.746], [6.951, 5.99, 10.318]], "Si": [[6.987, 9.72, 8.614], [2.992, 9.708, 5.977], [9.93, 10.081, 8.563], [1.195, 1.904, 1.339], [1.814, 8.462, 3.745], [9.205, 5.246, 2.882], [5.507, 0.557, 0.123], [8.608, 9.377, 6.222], [3.728, 8.633, 1.049], [7.092, 9.587, 2.044], [1.871, 1.002, 8.129], [7.845, 1.641, 5.369], [10.273, 3.472, 5.167], [2.203, 3.56, 9.637], [6.311, 7.429, 0.052], [9.402, 8.345, 3.442], [2.337, 6.847, 6.255], [4.148, 4.44, 5.65], [9.972, 3.932, 0.177], [1.472, 9.903, 10.499], [2.397, 2.491, 4.216], [7.859, 5.195, 9.166]]}}, "run_times": ["a learned potential's quench at 7 K/ps in LAMMPS, 4 melts to a run, 4 runs (400 to 402 atoms): 3,834 to 3,898 s each on 4 vCPUs (AMD EPYC).", "a learned potential's quench of 6 small cells in LAMMPS (81 atoms): 291 s on 4 vCPUs (AMD EPYC).", "r²SCAN relaxation, 6 runs (81 atoms): 17 to 79 s each on 16 vCPUs (AMD EPYC, Intel Xeon).", "r²SCAN single point, 6 runs (81 atoms): 5 to 12 s each on 16 vCPUs (AMD EPYC).", "HSE06 single point, 6 runs (81 atoms): 13 to 28 s each on 16 vCPUs (AMD EPYC, Intel Xeon)."]}